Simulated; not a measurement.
{"series": "Metals in silicon-rich hydrogenated amorphous silicon nitride (SiN:H) with 13% H", "what_changes": "the metal", "about": "These values are gathered from the members' own records, and the series may have further members that aren't given here. A pair of members is compared in the methods that have both. The methods disagree on it if two put it in opposite orders, each by more than any stated margin, and it's otherwise too close to tell if one is within that margin. Signs are counted likewise. A percentage is null where the mean size is within the margin. Agreement between methods doesn't show that they're right.", "quantities": [{"quantity": "the energy of solution from its own crystal, at the stablest charge with the Fermi level at mid-gap, in eV", "methods_and_checks": ["Plane-wave PAW DFT, at Γ, as means over one to four periodic amorphous cells. The cells were quenched by a learned potential, or built by bond switching with an assumed chemistry and annealed by one, and then relaxed by DFT. r²SCAN found the structures. The other methods are single points at its lowest sites and its one or two highest tops, and may themselves prefer others. DD-PBE0 is PBE0 with 1/ε∞ of exact exchange. The guest is one added atom, and a charge is the whole cell's. No energy of solution was checked against a measurement. Mid-gap is at another absolute energy in each film. A missed site leaves an energy too high, most often for a metal that reacts with the film."], "members": [{"member": "Li", "note": "Its charge is +1. r²SCAN's cells give -1.01 and -0.94.", "r²SCAN": -0.98, "r²SCAN+rVV10": -1.04, "PBEsol": -1.05}, {"member": "Be", "note": "Its charge is 0. r²SCAN's cells give -0.19 and -0.19. No lower charge than the stablest was tried.", "r²SCAN": -0.19, "r²SCAN+rVV10": -0.27, "PBEsol": -0.1}, {"member": "Na", "note": "Its charge is +1. r²SCAN's cells give -0.96 and -0.63.", "r²SCAN": -0.8, "r²SCAN+rVV10": -0.93, "PBEsol": -0.78}, {"member": "Mg", "note": "Its charge is 0. r²SCAN's cells give -0.14 and -0.28. No lower charge than the stablest was tried.", "r²SCAN": -0.21, "r²SCAN+rVV10": -0.34, "PBEsol": -0.08}, {"member": "Al", "note": "Its charge is +1. r²SCAN's cells give 0.64 and -0.03.", "r²SCAN": 0.3, "r²SCAN+rVV10": 0.17, "PBEsol": 0.35}, {"member": "K", "note": "Its charge is +1. r²SCAN's cells give -1.45 and -1.24.", "r²SCAN": -1.34, "r²SCAN+rVV10": -1.57, "PBEsol": -1.28}, {"member": "Ca", "note": "Its charge is 0. r²SCAN's cells give -1.09 and -1.14. No lower charge than the stablest was tried.", "r²SCAN": -1.12, "r²SCAN+rVV10": -1.31, "PBEsol": -1.1}, {"member": "Sc", "note": "Its charge is +1. r²SCAN's cells give -0.58 and -0.80.", "r²SCAN": -0.69, "r²SCAN+rVV10": -0.85, "PBEsol": -0.69}, {"member": "Ti", "note": "Its charge is 0. r²SCAN's cells give 0.11 and 0.33. No lower charge than the stablest was tried.", "r²SCAN": 0.22, "r²SCAN+rVV10": 0.09, "PBEsol": 0.39}, {"member": "V", "note": "Its charge is 0. r²SCAN's cells give 0.58 and 0.60. No lower charge than the stablest was tried. Some have doubts on their site or state.", "r²SCAN": 0.59, "r²SCAN+rVV10": 0.5, "PBEsol": 1.14}, {"member": "Cr", "note": "Its charge is 0. r²SCAN's cells give 1.56 and 0.75. No lower charge than the stablest was tried. Some have doubts on their site or state.", "r²SCAN": 1.16, "r²SCAN+rVV10": 1.09, "PBEsol": 1.29}, {"member": "Mn", "note": "Its charge is 0. r²SCAN's cells give 0.77 and 0.50. No lower charge than the stablest was tried. Some have doubts on their site or state.", "r²SCAN": 0.64, "r²SCAN+rVV10": 0.56, "PBEsol": 0.84}, {"member": "Fe", "note": "Its charge is 0. r²SCAN's cells give 1.69 and 0.47. Some have doubts on their site or state.", "r²SCAN": 1.08, "r²SCAN+rVV10": 1.02, "PBEsol": 1.04}, {"member": "Co", "note": "Its charge is −1. r²SCAN's cells give 1.70 and 0.07. No lower charge than the stablest was tried. Some have doubts on their site or state.", "r²SCAN": 0.88, "r²SCAN+rVV10": 0.85, "PBEsol": 1.06}, {"member": "Ni", "note": "Its charge is 0. r²SCAN's cells give 1.04 and 0.54. Some have doubts on their site or state.", "r²SCAN+rVV10": 0.75, "PBEsol": 0.55}, {"member": "Cu", "r²SCAN": 1.68, "r²SCAN+rVV10": 1.61, "PBEsol": 1.48}, {"member": "Zn", "note": "Its charge is 0. r²SCAN's cells give 0.98 and 0.83. No lower charge than the stablest was tried.", "r²SCAN": 0.91, "r²SCAN+rVV10": 0.81, "PBEsol": 1.05}, {"member": "Ga", "note": "Its charge is +1. r²SCAN's cells give 1.49 and 1.29.", "r²SCAN": 1.39, "r²SCAN+rVV10": 1.23, "PBEsol": 1.22}, {"member": "Ge", "note": "Its charge is 0. r²SCAN's cells give 1.31 and 0.72. No lower charge than the stablest was tried.", "r²SCAN": 1.01, "r²SCAN+rVV10": 0.85, "PBEsol": 0.83}, {"member": "Rb", "note": "Its charge is +1. r²SCAN's cells give -1.45 and -1.18.", "r²SCAN+rVV10": -1.6, "PBEsol": -1.25}, {"member": "Sr", "note": "Its charge is 0 in r²SCAN and r²SCAN+rVV10; +2 in PBEsol. r²SCAN's cells give -1.06 and -1.39. No lower charge than the stablest was tried. Some have doubts on their site or state.", "r²SCAN": -1.23, "r²SCAN+rVV10": -1.48, "PBEsol": -1.2}, {"member": "Y", "note": "Its charge is +1. r²SCAN's cells give -1.70 and -0.92.", "r²SCAN": -1.31, "r²SCAN+rVV10": -1.54, "PBEsol": -1.28}, {"member": "Zr", "note": "Its charge is 0. r²SCAN's cells give -0.16 and -0.41. No lower charge than the stablest was tried. Some have doubts on their site or state.", "r²SCAN": -0.29, "r²SCAN+rVV10": -0.45, "PBEsol": -0.34}, {"member": "Nb", "note": "Its charge is 0. r²SCAN's cells give 2.18 and 1.07. No lower charge than the stablest was tried. Some have doubts on their site or state.", "r²SCAN+rVV10": 1.48, "PBEsol": 1.96}, {"member": "Mo", "note": "Its charge is 0. r²SCAN's cells give 2.99 and 1.08. No lower charge than the stablest was tried.", "r²SCAN": 2.04, "r²SCAN+rVV10": 1.97, "PBEsol": 2.05}, {"member": "Ru", "note": "Its charge is 0. r²SCAN's cells give 0.17 and -0.24.", "r²SCAN": -0.04, "r²SCAN+rVV10": -0.03, "PBEsol": -0.05}, {"member": "Rh", "note": "Its charge is −1. r²SCAN's cells give -0.05 and -0.43. No lower charge than the stablest was tried.", "r²SCAN": -0.24, "r²SCAN+rVV10": -0.23, "PBEsol": -0.15}, {"member": "Pd", "note": "Its charge is 0. r²SCAN's cells give 0.15 and 0.06. Some have doubts on their site or state.", "r²SCAN": 0.1, "r²SCAN+rVV10": 0.05, "PBEsol": 0.17}, {"member": "Ag", "note": "Its charge is −1. r²SCAN's cells give 1.57 and 1.45. No lower charge than the stablest was tried.", "r²SCAN": 1.51, "r²SCAN+rVV10": 1.4, "PBEsol": 1.57}, {"member": "Cd", "note": "Its charge is 0. r²SCAN's cells give 1.04 and 1.36. No lower charge than the stablest was tried.", "r²SCAN": 1.2, "r²SCAN+rVV10": 1.05, "PBEsol": 1.28}, {"member": "In", "r²SCAN": 1.21, "r²SCAN+rVV10": 1.02, "PBEsol": 1.14}, {"member": "Sn", "note": "Its charge is 0. r²SCAN's cells give 1.26 and 1.78. No lower charge than the stablest was tried.", "r²SCAN": 1.52, "r²SCAN+rVV10": 1.31, "PBEsol": 1.4}, {"member": "Sb", "note": "Its charge is +1. r²SCAN's cells give 1.22 and 2.45.", "r²SCAN": 1.83, "r²SCAN+rVV10": 1.6, "PBEsol": 1.71}, {"member": "Cs", "note": "Some have doubts on their site or state.", "r²SCAN": -1.14, "r²SCAN+rVV10": -1.52, "PBEsol": -1.04}, {"member": "Ba", "note": "Its charge is +2. r²SCAN's cells give -1.73 and -1.46. Some have doubts on their site or state.", "r²SCAN": -1.6, "r²SCAN+rVV10": -1.94, "PBEsol": -1.59}, {"member": "La", "note": "Its charge is +1. r²SCAN's cells give -1.69 and -1.18.", "r²SCAN": -1.43, "r²SCAN+rVV10": -1.7, "PBEsol": -1.28}, {"member": "Hf", "note": "Its charge is 0. r²SCAN's cells give 0.13 and -0.42. No lower charge than the stablest was tried. Some have doubts on their site or state.", "r²SCAN": -0.14, "r²SCAN+rVV10": -0.27, "PBEsol": -0.04}, {"member": "Ta", "note": "Its charge is 0. r²SCAN's cells give 1.61 and 1.43. No lower charge than the stablest was tried. Some have doubts on their site or state.", "r²SCAN": 1.52, "r²SCAN+rVV10": 1.4, "PBEsol": 1.65}, {"member": "W", "note": "Its charge is 0. r²SCAN's cells give 3.61 and 1.73. No lower charge than the stablest was tried.", "r²SCAN": 2.67, "r²SCAN+rVV10": 2.62, "PBEsol": 2.34}, {"member": "Re", "note": "Its charge is 0. r²SCAN's cells give 2.97 and 1.09. No lower charge than the stablest was tried. Some have doubts on their site or state.", "r²SCAN": 2.03, "r²SCAN+rVV10": 2.0, "PBEsol": 1.73}, {"member": "Os", "note": "Its charge is 0. r²SCAN's cells give 0.50 and 0.56.", "r²SCAN": 0.53, "r²SCAN+rVV10": 0.56, "PBEsol": 0.48}, {"member": "Ir", "note": "Its charge is −1. r²SCAN's cells give -0.00 and 0.00. No lower charge than the stablest was tried.", "r²SCAN": 0.0, "r²SCAN+rVV10": 0.04, "PBEsol": 0.14}, {"member": "Au", "note": "Its charge is −1. r²SCAN's cells give 1.07 and 1.24. No lower charge than the stablest was tried.", "r²SCAN": 1.16, "r²SCAN+rVV10": 1.09, "PBEsol": 1.2}, {"member": "Tl", "note": "Its charge is +1. r²SCAN's cells give 0.62 and 0.82.", "r²SCAN": 0.72, "r²SCAN+rVV10": 0.52, "PBEsol": 0.74}, {"member": "Pb", "note": "Its charge is 0. r²SCAN's cells give 1.84 and 1.69. No lower charge than the stablest was tried.", "r²SCAN": 1.77, "r²SCAN+rVV10": 1.57, "PBEsol": 1.79}, {"member": "Bi", "note": "Its charge is +1. r²SCAN's cells give 1.67 and 2.56.", "r²SCAN": 2.12, "r²SCAN+rVV10": 1.85, "PBEsol": 1.95}]}, {"quantity": "the energy of solution from the free atom, at the stablest charge with the Fermi level at mid-gap, in eV", "methods_and_checks": ["Plane-wave PAW DFT, at Γ, as means over one to four periodic amorphous cells. The cells were quenched by a learned potential, or built by bond switching with an assumed chemistry and annealed by one, and then relaxed by DFT. r²SCAN found the structures. The other methods are single points at its lowest sites and its one or two highest tops, and may themselves prefer others. DD-PBE0 is PBE0 with 1/ε∞ of exact exchange. The guest is one added atom, and a charge is the whole cell's. No energy of solution was checked against a measurement. Mid-gap is at another absolute energy in each film. A missed site leaves an energy too high, most often for a metal that reacts with the film."], "members": [{"member": "Li", "note": "Its charge is +1. r²SCAN's cells give -2.59 and -2.52.", "r²SCAN": -2.55, "r²SCAN+rVV10": -2.66, "PBEsol": -2.73, "HSE06": -2.59, "DD-PBE0": -2.59}, {"member": "Be", "note": "Its charge is 0. r²SCAN's cells give -3.99 and -3.98. No lower charge than the stablest was tried.", "r²SCAN": -3.98, "r²SCAN+rVV10": -4.16, "PBEsol": -4.08, "HSE06": -3.74, "DD-PBE0": -3.73}, {"member": "Na", "note": "Its charge is +1. r²SCAN's cells give -2.04 and -1.71.", "r²SCAN": -1.87, "r²SCAN+rVV10": -2.06, "PBEsol": -1.93, "HSE06": -1.76, "DD-PBE0": -1.77}, {"member": "Mg", "note": "Its charge is 0. r²SCAN's cells give -1.85 and -1.99. No lower charge than the stablest was tried.", "r²SCAN": -1.92, "r²SCAN+rVV10": -2.15, "PBEsol": -1.8, "HSE06": -1.5, "DD-PBE0": -1.51}, {"member": "Al", "note": "Its charge is +1. r²SCAN's cells give -2.95 and -3.62.", "r²SCAN": -3.28, "r²SCAN+rVV10": -3.56, "PBEsol": -3.46, "HSE06": -3.06, "DD-PBE0": -3.06}, {"member": "K", "note": "Its charge is +1. r²SCAN's cells give -2.30 and -2.08.", "r²SCAN": -2.19, "r²SCAN+rVV10": -2.48, "PBEsol": -2.21, "HSE06": -2.01, "DD-PBE0": -2.02}, {"member": "Ca", "note": "Its charge is 0. r²SCAN's cells give -3.20 and -3.25. No lower charge than the stablest was tried.", "r²SCAN": -3.22, "r²SCAN+rVV10": -3.54, "PBEsol": -3.21, "HSE06": -2.66, "DD-PBE0": -2.67}, {"member": "Sc", "note": "Its charge is +1. r²SCAN's cells give -4.59 and -4.81.", "r²SCAN": -4.7, "r²SCAN+rVV10": -5.05, "PBEsol": -5.23, "HSE06": -4.29, "DD-PBE0": -4.3}, {"member": "Ti", "note": "Its charge is 0. r²SCAN's cells give -4.53 and -4.31. No lower charge than the stablest was tried.", "r²SCAN": -4.42, "r²SCAN+rVV10": -4.78, "PBEsol": -5.43, "HSE06": -4.01, "DD-PBE0": -4.01}, {"member": "V", "note": "No lower charge than the stablest was tried. Some have doubts on their site or state.", "r²SCAN": -4.06, "r²SCAN+rVV10": -4.41, "PBEsol": -4.83, "HSE06": -3.36, "DD-PBE0": -3.38}, {"member": "Cr", "note": "Its charge is 0. r²SCAN's cells give -1.93 and -2.74. No lower charge than the stablest was tried. Some have doubts on their site or state.", "r²SCAN": -2.33, "r²SCAN+rVV10": -2.65, "PBEsol": -3.46, "DD-PBE0": -1.64}, {"member": "Mn", "note": "Its charge is 0. r²SCAN's cells give -2.45 and -2.72. No lower charge than the stablest was tried. Some have doubts on their site or state.", "r²SCAN": -2.59, "r²SCAN+rVV10": -2.9, "PBEsol": -3.71, "HSE06": -1.48, "DD-PBE0": -1.51}, {"member": "Fe", "note": "Its charge is 0. r²SCAN's cells give -2.94 and -4.16. Some have doubts on their site or state.", "r²SCAN": -3.55, "r²SCAN+rVV10": -3.87, "PBEsol": -4.62, "HSE06": -2.31, "DD-PBE0": -2.33}, {"member": "Co", "note": "Its charge is −1. r²SCAN's cells give -2.92 and -4.56. No lower charge than the stablest was tried. Some have doubts on their site or state.", "r²SCAN": -3.74, "r²SCAN+rVV10": -4.04, "PBEsol": -4.76, "HSE06": -2.35, "DD-PBE0": -2.37}, {"member": "Ni", "note": "Some have doubts on their site or state.", "r²SCAN": -3.8, "r²SCAN+rVV10": -4.09, "PBEsol": -4.91, "HSE06": -2.72, "DD-PBE0": -2.74}, {"member": "Cu", "note": "Its charge is +1. r²SCAN's cells give -2.16 and -2.27.", "r²SCAN": -2.22, "r²SCAN+rVV10": -2.53, "PBEsol": -2.59, "HSE06": -1.75, "DD-PBE0": -1.76}, {"member": "Zn", "note": "Its charge is 0. r²SCAN's cells give -0.49 and -0.64. No lower charge than the stablest was tried.", "r²SCAN": -0.57, "r²SCAN+rVV10": -0.88, "PBEsol": -0.53, "HSE06": -0.11, "DD-PBE0": -0.12}, {"member": "Ga", "note": "Its charge is +1. r²SCAN's cells give -1.35 and -1.55.", "r²SCAN": -1.45, "r²SCAN+rVV10": -1.8, "PBEsol": -1.84, "HSE06": -1.31}, {"member": "Ge", "note": "Its charge is 0. r²SCAN's cells give -2.57 and -3.16. No lower charge than the stablest was tried.", "r²SCAN": -2.87, "r²SCAN+rVV10": -3.21, "PBEsol": -3.32, "HSE06": -2.63, "DD-PBE0": -2.64}, {"member": "Rb", "note": "Its charge is +1. r²SCAN's cells give -2.19 and -1.93.", "r²SCAN": -2.06, "r²SCAN+rVV10": -2.42, "PBEsol": -2.08, "HSE06": -1.87, "DD-PBE0": -1.88}, {"member": "Sr", "note": "Its charge is 0 in r²SCAN and r²SCAN+rVV10; +2 in PBEsol, HSE06 and DD-PBE0. r²SCAN's cells give -2.89 and -3.22. No lower charge than the stablest was tried. Some have doubts on their site or state.", "r²SCAN": -3.06, "r²SCAN+rVV10": -3.46, "PBEsol": -3.02, "HSE06": -2.62, "DD-PBE0": -2.65}, {"member": "Y", "note": "Its charge is +1. r²SCAN's cells give -5.81 and -5.03.", "r²SCAN": -5.42, "r²SCAN+rVV10": -5.88, "PBEsol": -5.89, "HSE06": -5.14, "DD-PBE0": -5.17}, {"member": "Zr", "note": "Its charge is 0. r²SCAN's cells give -5.83 and -6.08. No lower charge than the stablest was tried. Some have doubts on their site or state.", "r²SCAN": -5.96, "r²SCAN+rVV10": -6.41, "PBEsol": -7.12, "HSE06": -5.93, "DD-PBE0": -5.93}, {"member": "Nb", "note": "Its charge is 0. r²SCAN's cells give -4.24 and -5.36. No lower charge than the stablest was tried. Some have doubts on their site or state.", "r²SCAN": -4.8, "r²SCAN+rVV10": -5.28, "PBEsol": -5.75, "HSE06": -4.46, "DD-PBE0": -4.47}, {"member": "Mo", "note": "Its charge is 0. r²SCAN's cells give -2.62 and -4.53. No lower charge than the stablest was tried.", "r²SCAN": -3.58, "r²SCAN+rVV10": -4.02, "PBEsol": -5.06, "HSE06": -3.31, "DD-PBE0": -3.32}, {"member": "Ru", "note": "Its charge is 0. r²SCAN's cells give -6.11 and -6.51.", "r²SCAN": -6.31, "r²SCAN+rVV10": -6.7, "PBEsol": -7.82, "HSE06": -5.71, "DD-PBE0": -5.7}, {"member": "Rh", "note": "Its charge is −1. r²SCAN's cells give -5.46 and -5.84. No lower charge than the stablest was tried.", "r²SCAN": -5.65, "r²SCAN+rVV10": -6.02, "PBEsol": -6.83, "HSE06": -4.9, "DD-PBE0": -4.88}, {"member": "Pd", "note": "Its charge is 0. r²SCAN's cells give -3.95 and -4.03. Some have doubts on their site or state.", "r²SCAN": -3.99, "r²SCAN+rVV10": -4.39, "PBEsol": -4.27, "HSE06": -3.1, "DD-PBE0": -3.11}, {"member": "Ag", "note": "Its charge is −1. r²SCAN's cells give -1.30 and -1.42. No lower charge than the stablest was tried.", "r²SCAN": -1.36, "r²SCAN+rVV10": -1.77, "PBEsol": -1.52, "HSE06": -0.63, "DD-PBE0": -0.64}, {"member": "Cd", "note": "Its charge is 0. r²SCAN's cells give -0.04 and 0.29. No lower charge than the stablest was tried.", "r²SCAN": 0.13, "r²SCAN+rVV10": -0.28, "PBEsol": 0.08, "HSE06": 0.53, "DD-PBE0": 0.51}, {"member": "In", "note": "Its charge is +1. r²SCAN's cells give -1.30 and -1.08.", "r²SCAN": -1.19, "PBEsol": -1.59, "HSE06": -1.02, "DD-PBE0": -1.03}, {"member": "Sn", "note": "Its charge is 0. r²SCAN's cells give -1.87 and -1.34. No lower charge than the stablest was tried.", "r²SCAN": -1.61, "r²SCAN+rVV10": -2.08, "PBEsol": -2.17, "DD-PBE0": -1.33}, {"member": "Sb", "r²SCAN": -0.71, "r²SCAN+rVV10": -1.19, "PBEsol": -1.39, "HSE06": -0.58, "DD-PBE0": -0.6}, {"member": "Cs", "note": "Its charge is +1. r²SCAN's cells give -2.00 and -1.64. Some have doubts on their site or state.", "r²SCAN": -1.82, "r²SCAN+rVV10": -2.29, "PBEsol": -1.82, "HSE06": -1.58, "DD-PBE0": -1.6}, {"member": "Ba", "note": "Its charge is +2. r²SCAN's cells give -3.74 and -3.47. Some have doubts on their site or state.", "r²SCAN": -3.61, "r²SCAN+rVV10": -4.13, "PBEsol": -3.71, "HSE06": -3.24, "DD-PBE0": -3.28}, {"member": "La", "note": "Its charge is +1. r²SCAN's cells give -5.62 and -5.10.", "r²SCAN": -5.36, "r²SCAN+rVV10": -5.92, "PBEsol": -6.03, "HSE06": -5.09, "DD-PBE0": -5.11}, {"member": "Hf", "note": "Its charge is 0. r²SCAN's cells give -6.23 and -6.78. No lower charge than the stablest was tried. Some have doubts on their site or state.", "r²SCAN": -6.5, "r²SCAN+rVV10": -6.95, "PBEsol": -7.1, "HSE06": -6.21, "DD-PBE0": -6.22}, {"member": "Ta", "note": "Its charge is 0. r²SCAN's cells give -6.31 and -6.49. No lower charge than the stablest was tried. Some have doubts on their site or state.", "r²SCAN": -6.4, "r²SCAN+rVV10": -6.9, "PBEsol": -7.28, "HSE06": -5.92, "DD-PBE0": -5.93}, {"member": "W", "note": "Its charge is 0. r²SCAN's cells give -4.31 and -6.19. No lower charge than the stablest was tried.", "r²SCAN": -5.25, "r²SCAN+rVV10": -5.73, "PBEsol": -6.81, "HSE06": -4.91, "DD-PBE0": -4.93}, {"member": "Re", "note": "Its charge is 0. r²SCAN's cells give -4.54 and -6.41. No lower charge than the stablest was tried. Some have doubts on their site or state.", "r²SCAN": -5.47, "r²SCAN+rVV10": -5.96, "PBEsol": -7.05, "HSE06": -4.89, "DD-PBE0": -4.89}, {"member": "Os", "note": "Its charge is 0. r²SCAN's cells give -7.59 and -7.52.", "r²SCAN": -7.56, "r²SCAN+rVV10": -8.0, "PBEsol": -8.98, "HSE06": -7.15, "DD-PBE0": -7.13}, {"member": "Ir", "note": "Its charge is −1. r²SCAN's cells give -7.11 and -7.10. No lower charge than the stablest was tried.", "r²SCAN": -7.1, "r²SCAN+rVV10": -7.53, "PBEsol": -8.24, "HSE06": -6.59, "DD-PBE0": -6.57}, {"member": "Au", "note": "Its charge is −1. r²SCAN's cells give -2.36 and -2.18. No lower charge than the stablest was tried.", "r²SCAN": -2.27, "r²SCAN+rVV10": -2.73, "PBEsol": -2.53, "HSE06": -1.42, "DD-PBE0": -1.41}, {"member": "Tl", "note": "Its charge is +1. r²SCAN's cells give -1.46 and -1.26.", "r²SCAN": -1.36, "r²SCAN+rVV10": -1.83, "PBEsol": -1.64, "HSE06": -1.13, "DD-PBE0": -1.14}, {"member": "Pb", "note": "Its charge is 0. r²SCAN's cells give -0.97 and -1.12. No lower charge than the stablest was tried.", "r²SCAN": -1.05, "r²SCAN+rVV10": -1.53, "PBEsol": -1.56, "HSE06": -0.73, "DD-PBE0": -0.73}, {"member": "Bi", "note": "Its charge is +1. r²SCAN's cells give -0.61 and 0.28.", "r²SCAN": -0.16, "r²SCAN+rVV10": -0.69, "PBEsol": -0.95, "HSE06": -0.06, "DD-PBE0": -0.08}]}]}